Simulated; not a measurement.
{"material": "P-43m Cu₃TaS₄(110) on Pnma LaFeO₃(100)", "family": "junctions of semiconductors and insulators", "design": {"substrate": "LaFeO3", "film": "Cu3TaS4", "fit": 1}, "method": "One abrupt interface between two stoichiometric slabs in vacuum, at 0 K, with the film strained to the substrate. Indices are on the axes of each space group's standard setting. Each crystal was relaxed beforehand in r²SCAN+rVV10 in VASP. The learned potential PET-MAD ranked its faces and endings, and with D3 chose the arrangement, and but for magnetic metals and some other magnets set the film's thinning and inner displacements and each slab's far face, which DFT holds as they are. r²SCAN+rVV10 in our DFT code (PAW, 480 eV, dipole correction) relaxed up to 6 Å on each side of the interface, and the same atoms of each slab alone, for up to three pairs of endings. The values are those of the pair with the highest work of separation less the cost of its two cuts, which is the potential's less what the bare slabs gain in DFT. That pair's bare film is then compared, by its shape, with a table, made once beforehand, of the substrates that this library's calculations relaxed for the same cut of its face. Here the most like of them lies clearly above the lowest in a cell that tiles this one, of those with no more paired anions. So the film is also started from that lowest slab, strained to fit, and relaxed and run in the same way as the search's. It ends 0.15 J/m² lower, so the work of separation, the film's bare levels and the dipole are that film's. The field that carries the film's band edges to the interface in the joined cell is still fitted with the search's own film. Band edges are those of the unstrained bulk crystals in HSE06, plus any spin–orbit shift, lined up by the atoms' potentials in each slab's middle, and followed to the interface along any field there. The spin–orbit shifts of Cu₃TaS₄ are from r²SCAN in VASP.", "check_against_measurements": {"summary": "The valence offsets were compared with published measurements on 103 pairs, whatever face was measured, and the conduction offsets on 40, many of them derived from measured gaps. They were 0.91 and 0.93 eV off (root mean square). Half of the valence offsets were within 0.38 eV, but 19 missed by over 1 eV, and the worst by 3.9 eV. Sorted afterwards, those with a face that is said to be made neutral by a partly filled plane, or with a warning of a field, did no better than predicting no change, and those with a gap of over 6 eV were about 1.2 eV off. The work and the dipole are unchecked. About a fifth of the library was added after this comparison: most of its magnets, ordered alloys and semimetals, every crystal of over 24 atoms, and those with Pr, Nd or a noble gas.", "properties": {"valence offset": {"bar": "missed, with a mean error in a change of 0.92 eV, against a bar of 0.35 and 1.76 for predicting no change", "least_change_taken_as_resolved": "0.95 eV"}, "conduction offset": {"bar": "missed, with a mean error in a change of 0.70 eV, against a bar of 0.35 and 1.42 for predicting no change", "least_change_taken_as_resolved": "0.95 eV"}}}, "warnings": ["HSE06 can miss a magnet's gap by over 1 eV. It makes those of iron(III)'s and chromium(III)'s oxides too wide, and those of manganese(II)'s compounds too narrow.", "Nothing tests how far the two crystals would react in time, or whether this interface could be grown. Other faces, endings or oxygen contents can give very different values."], "caution": "Some of these results are doubtful; see the notes after them.", "substrate": {"formula": "LaFeO3", "space_group": "Pnma", "lattice_lengths_A": [5.544, 7.82, 5.533], "face": "(100)", "cells_in_the_ending": 1, "outer_planes_before_relaxing": "O, O at 0.4 Å, LaFe₂O₂ at 1.5 Å, La at 1.7 Å (the cut goes through a plane of O₂, and leaves it partly filled, with O)", "on_the_relaxed_bare_face": "each element's outermost atom lies at a depth of 0.0 Å for O, 1.0 Å for Fe and 1.0 Å for La", "space_group_note": "The group is that without the spins. The cell was relaxed in a magnetic order of lower symmetry.", "hse06_gap_eV": 3.66, "r2scan_rvv10_gap_without_spin_orbit_coupling_eV": 1.7, "spin_orbit_coupling_included": false, "bare_ionisation_energy_eV": 6.64, "bare_electron_affinity_eV": 2.98}, "film": {"formula": "Cu3TaS4", "space_group": "P-43m", "lattice_lengths_A": [5.448, 5.448, 5.448], "face": "(110)", "cells_in_the_ending": 1, "outer_planes_before_relaxing": "CuS, CuTaS₂ at 1.9 Å (the cut goes through a plane of Cu₂S₂, and leaves it partly filled, with CuS)", "on_the_relaxed_bare_face": "each element's outermost atom lies at a depth of 0.0 Å for S, 1.7 Å for Ta and 1.8 Å for Cu", "note": "The lattice lengths are the unstrained crystal's, and the bare levels the strained film's.", "hse06_gap_eV": 2.85, "r2scan_rvv10_gap_without_spin_orbit_coupling_eV": 2.06, "spin_orbit_coupling_included": true, "bare_ionisation_energy_eV": 7.8, "bare_electron_affinity_eV": 4.95}, "fit": "1 cell of Cu₃TaS₄(110) on 1 of LaFeO₃(100), with [001] along [001], in 43.3 Å² and 110 atoms; the film is strained by +1.6% and +1.5% in the plane and −1.0% along its normal", "values": {"valence_offset_eV": 1.44, "conduction_offset_eV": 0.63, "work_of_separation_J_per_m2": 1.11, "shortest_distance_across_A": 1.94, "interface_dipole_eV": 2.6, "alignment": "staggered (type II), with the lower conduction edge in LaFeO₃ and the higher valence edge in Cu₃TaS₄"}, "standard_errors": {"valence_offset_eV": 0.06, "conduction_offset_eV": 0.06, "work_of_separation_J_per_m2": 0.06, "shortest_distance_across_A": 0.02, "interface_dipole_eV": 0.12}, "definitions": {"valence_offset_eV": "The film's valence edge less the substrate's.", "conduction_offset_eV": "The film's conduction edge less the substrate's.", "work_of_separation_J_per_m2": "The energy to part the interface into two relaxed slabs, with the film still strained.", "shortest_distance_across_A": "The shortest distance between an atom of the substrate and one of the film.", "interface_dipole_eV": "How far joining raises the film's levels against the substrate's, from where a common vacuum level puts them.", "standard_errors": "Rough allowances for tied endings or joined cells, a field in a slab, charge in r²SCAN's bands or a semimetal's gap on the k-mesh. They aren't statistical, and leave out the method's own error."}, "search": ["the learned potential PET-MAD, with D3's dispersion, relaxed 48 placings of 2 pairs of endings, and has a work of separation of 1.38 J/m² for this one, against its own bare slabs", "LaFeO₃ ends, before relaxing and in one cell of its face, in O, O at 0.4 Å, LaFe₂O₂ at 1.5 Å, La at 1.7 Å (the cut goes through a plane of O₂, and leaves it partly filled, with O)", "Cu₃TaS₄ ends, before relaxing and in one cell of its face, in CuS, CuTaS₂ at 1.9 Å (the cut goes through a plane of Cu₂S₂, and leaves it partly filled, with CuS)", "the potential has no spin, and was given Ga in place of Fe"], "other_endings": ["with LaFeO₃ ending in O₂, LaFe₂O₂ at 1.2 Å, La at 1.4 Å, O₂ at 2.4 Å, the search's own cells rank 0.11 J/m² behind in the same DFT, and that pair was taken no further", "another pair of endings ties with the first, in this ranking or in the potential's alone, so its values could have come first"], "bonding": "shortest distance across 1.94 Å (Cu–O, the film's atom first); contacts within 1.17 times their covalent radii and 0.7 Å of both atoms' shortest: Cu–O 2.3 per nm² at 1.94 Å, Ta–O 2.3 per nm² at 1.97 Å, S–Fe 2.3 per nm² at 2.44 Å, S–La 6.9 per nm² at 3.02–3.43 Å, Cu–La 2.3 per nm² at 3.72 Å", "magnetism": ["bulk LaFeO₃ is antiferromagnetic, with 4.0 µB on Fe, which came lowest from 4 collinear starts in VASP's r²SCAN before it was relaxed, by 93 meV for each magnetic atom; longer and non-collinear orders weren't tried, and the real crystal's may differ", "in our DFT code's spheres, which differ from VASP's, its magnetic atoms nearest the interface have 3.6 to 3.7 µB on Fe, against 3.6 µB on Fe at the bare face; inside the slab they have 3.7 to 3.8 µB on Fe", "LaFeO₃'s cells are counted as magnetic ones, and its slab's moments needn't cancel", "LaFeO₃'s edges leave out spin–orbit coupling", "with spins started as in the bulk, the joined cell has 0.0 µB, and its parts 0.0"], "moments_of_the_structures_atoms_bohr_magnetons": [-0.19, 0.19, -0.0, 0.01, 3.55, -3.55, -0.08, 0.0, -0.06, 0.06, 0.11, 0.06, -0.0, -0.02, -3.69, 3.69, -0.01, -0.0, -0.03, -0.02, 0.0, -0.03, -0.0, 0.0, 3.78, -3.73, 0.0, -0.0, -0.0, 0.01, 0.01, -0.0, -0.0, -0.0, -3.79, 3.78, -0.0, -0.0, 0.01, -0.0, -0.0, 0.01, 0.0, 0.0, 3.78, -3.76, 0.0, -0.0, -0.01, 0.0, -0.01, -0.02, -0.0, -0.02, -3.74, 3.71, -0.01, -0.0, -0.01, 0.07, -0.02, 0.02, 0.0, 0.01, 3.6, -3.66, 0.01, 0.0, 0.16, -0.09, -0.0, -0.0, 0.0, 0.0, -0.0, -0.0, -0.0, -0.0, 0.0, -0.0, -0.0, -0.0, -0.0, 0.0, -0.0, 0.0, -0.0, -0.0, -0.0, -0.0, 0.0, -0.0, -0.0, -0.0, 0.0, -0.0, -0.0, -0.0, -0.0, 0.0, -0.0, 0.0, -0.01, -0.01, -0.02, -0.0, -0.0, -0.01, -0.06, 0.05], "structure": {"cell_A": [[5.533, 0.0, 0.0], [0.0, 7.82, 0.0], [0.0, 0.0, 51.2]], "symbols": "O O La O Fe Fe O La O O O O La O Fe Fe O La O O O O La O Fe Fe O La O O O O La O Fe Fe O La O O O O La O Fe Fe O La O O O O La O Fe Fe O La O O O O La O Fe Fe O La O O Cu S Cu Ta S S S Cu Cu S Cu Ta S S S Cu Cu S Cu Ta S S S Cu Cu S Cu Ta S S S Cu Cu S Cu Ta S S S Cu", "substrate_atoms": 70, "positions_from_the_learned_potential_A": [[2.05, 3.88, 6.63], [3.83, 0.02, 6.68], [2.92, 5.77, 7.65], [0.18, 1.99, 7.62], [5.36, 0.06, 7.7], [0.41, 3.87, 7.57], [5.29, 5.62, 7.57], [2.82, 1.89, 7.74], [1.28, 4.09, 9.22], [1.49, 7.56, 8.57], [4.06, 3.63, 9.09], [4.36, 0.18, 9.33], [0.02, 5.83, 10.27], [2.35, 1.88, 10.34], [2.78, 0.0, 10.47], [2.73, 3.85, 10.44], [3.07, 5.88, 10.4], [5.48, 2.04, 10.49], [1.25, 4.21, 11.73], [1.2, 7.5, 11.59], [3.97, 3.6, 11.96], [3.97, 0.31, 11.96], [2.73, 5.86, 13.0], [0.41, 1.95, 13.09], [0.0, 0.0, 13.17], [0.0, 3.91, 13.17], [5.12, 5.86, 13.25], [2.8, 1.95, 13.33], [1.56, 4.22, 14.37], [1.56, 7.51, 14.37], [4.33, 3.6, 14.74], [4.33, 0.31, 14.74], [0.04, 5.86, 15.77], [2.35, 1.95, 15.86], [2.77, 0.0, 15.94], [2.77, 3.91, 15.94], [3.18, 5.86, 16.02], [5.5, 1.95, 16.11], [1.21, 4.22, 17.14], [1.21, 7.51, 17.14], [3.97, 3.6, 17.51], [3.97, 0.31, 17.51], [2.73, 5.86, 18.55], [0.41, 1.95, 18.63], [0.0, 0.0, 18.71], [0.0, 3.91, 18.71], [5.12, 5.86, 18.79], [2.8, 1.95, 18.88], [1.56, 4.22, 19.92], [1.56, 7.51, 19.92], [4.32, 3.65, 20.2], [4.35, 0.27, 20.32], [0.05, 5.85, 21.32], [2.41, 1.96, 21.35], [2.76, 0.02, 21.45], [2.79, 3.92, 21.45], [3.14, 5.9, 21.58], [5.53, 1.99, 21.57], [1.36, 4.17, 22.8], [1.18, 7.63, 22.54], [4.05, 3.53, 22.83], [3.87, 0.32, 23.28], [2.78, 5.92, 24.12], [0.34, 2.0, 24.09], [0.09, 0.02, 24.07], [5.42, 3.96, 24.08], [5.14, 5.91, 23.9], [2.69, 2.01, 24.5], [1.46, 7.62, 25.34], [3.96, 3.91, 25.38], [5.16, 6.1, 44.15], [0.85, 4.32, 44.57], [2.17, 4.04, 42.67], [4.93, 3.96, 42.77], [3.59, 5.9, 42.6], [3.55, 2.15, 42.74], [0.7, 3.92, 40.86], [4.86, 2.0, 40.84], [4.99, 5.87, 40.76], [0.73, 0.05, 40.78], [2.15, 0.06, 38.9], [4.92, 0.06, 38.9], [3.58, 1.93, 38.9], [3.57, 6.01, 38.9], [0.73, 0.06, 37.02], [4.94, 5.92, 37.0], [4.94, 2.01, 36.99], [0.73, 3.97, 36.97], [2.15, 3.97, 35.09], [4.92, 3.97, 35.09], [3.58, 5.84, 35.09], [3.57, 2.1, 35.09], [0.73, 3.97, 33.21], [4.94, 2.01, 33.18], [4.94, 5.92, 33.18], [0.73, 0.06, 33.15], [2.15, 0.06, 31.27], [4.92, 0.06, 31.27], [3.58, 1.93, 31.27], [3.57, 6.01, 31.28], [0.77, 0.06, 29.41], [4.92, 5.95, 29.34], [4.89, 1.97, 29.33], [0.41, 3.95, 29.38], [1.89, 3.18, 27.97], [4.66, 4.03, 27.24], [3.81, 6.2, 27.39], [3.57, 1.89, 27.49], [1.19, 4.31, 26.11], [0.3, 6.54, 26.5]], "relaxed_positions_A": [[2.05, 3.88, 6.63], [3.83, 0.02, 6.68], [2.92, 5.77, 7.65], [0.18, 1.99, 7.62], [5.36, 0.06, 7.7], [0.41, 3.87, 7.57], [5.29, 5.62, 7.57], [2.82, 1.89, 7.74], [1.28, 4.09, 9.22], [1.49, 7.56, 8.57], [4.06, 3.63, 9.09], [4.36, 0.18, 9.33], [0.02, 5.83, 10.27], [2.35, 1.88, 10.34], [2.78, 0.0, 10.47], [2.73, 3.85, 10.44], [3.07, 5.88, 10.4], [5.48, 2.04, 10.49], [1.25, 4.21, 11.73], [1.2, 7.5, 11.59], [3.97, 3.6, 11.96], [3.97, 0.31, 11.96], [2.73, 5.86, 13.0], [0.41, 1.95, 13.09], [0.0, 0.0, 13.17], [0.0, 3.91, 13.17], [5.12, 5.86, 13.25], [2.8, 1.95, 13.33], [1.56, 4.22, 14.37], [1.56, 7.51, 14.37], [4.33, 3.6, 14.74], [4.33, 0.31, 14.74], [0.04, 5.86, 15.77], [2.35, 1.95, 15.86], [2.77, 0.0, 15.94], [2.77, 3.91, 15.94], [3.18, 5.86, 16.02], [5.5, 1.95, 16.11], [1.21, 4.22, 17.14], [1.21, 7.51, 17.14], [3.97, 3.6, 17.51], [3.97, 0.31, 17.51], [2.73, 5.86, 18.55], [0.41, 1.95, 18.63], [0.0, 0.0, 18.71], [0.0, 3.91, 18.71], [5.12, 5.86, 18.79], [2.8, 1.95, 18.88], [1.56, 4.22, 19.92], [1.56, 7.51, 19.92], [4.32, 3.63, 20.23], [4.35, 0.28, 20.34], [0.04, 5.85, 21.32], [2.38, 1.96, 21.33], [2.76, 0.02, 21.49], [2.79, 3.92, 21.48], [3.16, 5.9, 21.59], [5.52, 1.97, 21.59], [1.34, 4.19, 22.8], [1.14, 7.62, 22.56], [4.03, 3.49, 22.89], [3.81, 0.33, 23.31], [2.79, 5.91, 24.14], [0.35, 1.98, 24.11], [0.07, -0.0, 24.11], [5.44, 3.95, 24.11], [5.14, 5.91, 23.9], [2.69, 1.98, 24.57], [1.51, 7.59, 25.35], [3.94, 3.92, 25.43], [5.16, 6.11, 44.18], [0.85, 4.33, 44.6], [2.17, 4.04, 42.7], [4.93, 3.97, 42.8], [3.59, 5.91, 42.63], [3.54, 2.16, 42.77], [0.7, 3.92, 40.89], [4.86, 2.0, 40.87], [4.99, 5.88, 40.79], [0.73, 0.06, 40.81], [2.15, 0.07, 38.93], [4.92, 0.06, 38.93], [3.58, 1.93, 38.93], [3.57, 6.01, 38.93], [0.73, 0.06, 37.05], [4.93, 5.93, 37.03], [4.94, 2.01, 37.02], [0.73, 3.97, 37.0], [2.15, 3.98, 35.12], [4.92, 3.97, 35.12], [3.58, 5.84, 35.12], [3.57, 2.1, 35.12], [0.73, 3.97, 33.24], [4.93, 2.02, 33.21], [4.94, 5.92, 33.21], [0.73, 0.06, 33.18], [2.15, 0.07, 31.3], [4.92, 0.06, 31.3], [3.58, 1.93, 31.3], [3.57, 6.01, 31.31], [0.77, 0.07, 29.44], [4.93, 5.97, 29.34], [4.9, 1.99, 29.34], [0.42, 3.96, 29.43], [1.85, 3.14, 28.0], [4.64, 4.05, 27.26], [3.84, 6.25, 27.38], [3.56, 1.88, 27.52], [1.19, 4.33, 26.15], [0.34, 6.54, 26.49]], "largest_force_eV_per_A": 0.054}, "notes_on_the_results": {"warnings": ["LaFeO₃'s bare levels, and so the dipole, are those of its partly filled plane, and may be far from a real surface's. So may the line-up, where the crystals hardly bond.", "Cu₃TaS₄'s bare levels, and so the dipole, are those of its partly filled plane, and may be far from a real surface's. So may the line-up, where the crystals hardly bond.", "The joined cell has rearranged, moving an atom of Cu in Cu₃TaS₄ by 1.4 Å, and another search could end elsewhere.", "Alone, the slab of Cu₃TaS₄ has rearranged, moving an atom of Cu by 3.9 Å. Its bare levels are that slab's, and the work is measured against it.", "The joined cell is the search's own, and wasn't started again from the lower bare film, so it may not be the lowest. A lower one would have a higher work, and could have another line-up and dipole.", "The comparison with measurements had each search's own bare slabs and joined cell, so it doesn't test a work that is found this way."]}, "run_times": ["structure search with the learned potential PET-MAD and D3 (110 atoms): 356 s on 16 vCPUs (AMD EPYC).", "r²SCAN+rVV10 potentials and edges of a bulk crystal in our DFT code, 2 runs (8 to 20 atoms): 9 to 11 s each on 16 vCPUs (AMD EPYC).", "HSE06 band edges of a bulk crystal in our DFT code, 2 runs (8 to 20 atoms): 15 to 29 s each on 16 vCPUs (AMD EPYC).", "r²SCAN+rVV10 relaxation of a slab in our DFT code, 5 runs (40 to 110 atoms): 56 to 632 s each on 16 vCPUs (AMD EPYC).", "r²SCAN+rVV10 single point of a slab in our DFT code, 5 runs (40 to 110 atoms): 22 to 977 s each on 16 vCPUs (AMD EPYC).", "r²SCAN+rVV10 relaxation of the film that starts from the table's slab in our DFT code (40 atoms): 84 s on 16 vCPUs (Intel Xeon).", "r²SCAN+rVV10 single point of the film that starts from the table's slab in our DFT code (40 atoms): 112 s on 16 vCPUs (Intel Xeon).", "HSE06 band edges of LaFeO₃, at listed points and over the zone, in our DFT code (20 atoms): 39 s on 16 vCPUs (Intel Xeon).", "HSE06 band edges of Cu₃TaS₄, at listed points and over the zone, in our DFT code (8 atoms): 20 s on 16 vCPUs (AMD EPYC)."]}